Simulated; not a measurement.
{"formula": "W3PdB3", "space_group": "Cmcm", "property": "Bader charges", "method": {"name": "r²SCAN, with Bader's analysis of the density", "program": "our DFT code", "known_error": "In our tests on over 100 crystals, our DFT code's and VASP's mean charges of an element differed by 0.01 e in the median, and by about 0.3 e at most, in perchlorates, where our DFT code's match a calculation with all the electrons."}, "notes": ["Sites are numbered by element in the order of the structure's list, and are given only where an element's atoms differ by 0.05 e or more.", "A Bader charge is not an oxidation state: in a salt it's usually smaller, and in an alloy it also counts how the atoms share the space.", "Our own script averages the atoms' charges, and gives any maximum of the density on a bond between two like atoms of a non-metal or metalloid to those atoms.", "Electrons between the atoms, as in an electride, count as an atom's unless the density has a maximum there.", "The values leave out spin–orbit coupling."], "values": {"mean_charges_e": {"W": 0.88, "Pd": -0.62, "B": -0.67}, "charges_of_unlike_sites_e": {"B1": -0.77, "B2": -0.62}, "mean_basin_volumes_Å3": {"W": 13.2, "Pd": 14.0, "B": 7.9}}, "structure": {"cell": {"a": 3.212, "b": 8.641, "c": 11.143}, "sites": [["W", "4c", 0, 0.0022, 0.25], ["W", "8f", 0, 0.2851, 0.1157], ["Pd", "4a", 0, 0, 0], ["B", "4c", 0, 0.7104, 0.25], ["B", "8f", 0, 0.4031, 0.6134]], "relaxed_in": "r²SCAN", "starting_structure": "a guess, made by putting other elements into another crystal's structure, and relaxing or resizing it with learned potentials"}, "ground_state": {"method": "r²SCAN", "program": "our DFT code", "energy_above_hull_meV_per_atom": 95, "magnetic_order": "none"}, "run_times": {"this_property": ["Our DFT code, r²SCAN single point with Bader charges (14 atoms, 576 k-points): 15 s on 16 vCPUs (Intel Xeon)."]}}